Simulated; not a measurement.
{"material": "Pmc2₁ ScAlN₂(110) [wurtzite (10-10)] on Fd-3m Ge(110)", "family": "junctions of semiconductors and insulators", "design": {"substrate": "Ge", "film": "ScAlN2", "fit": 1}, "method": "One abrupt interface between two stoichiometric slabs in vacuum, at 0 K, with the film strained to the substrate. Indices are on the axes of each space group's standard setting. Each crystal was relaxed beforehand in r²SCAN+rVV10 in VASP. The learned potential PET-MAD ranked its faces and endings, and with D3 chose the arrangement, and but for magnetic metals and some other magnets set the film's thinning and inner displacements and each slab's far face, which DFT holds as they are. r²SCAN+rVV10 in our DFT code (PAW, 480 eV, dipole correction) relaxed up to 6 Å on each side of the interface, and the same atoms of each slab alone, for up to three pairs of endings. The values are those of the pair with the highest work of separation less the cost of its two cuts, which is the potential's less what the bare slabs gain in DFT. Band edges are those of the unstrained bulk crystals in HSE06, plus any spin–orbit shift from r²SCAN in VASP, lined up by the atoms' potentials in each slab's middle, and followed to the interface along any field there.", "check_against_measurements": {"summary": "The valence offsets were compared with published measurements on 103 pairs, whatever face was measured, and the conduction offsets on 40, many of them derived from measured gaps. They were 0.91 and 0.93 eV off (root mean square). Half of the valence offsets were within 0.38 eV, but 19 missed by over 1 eV, and the worst by 3.9 eV. Sorted afterwards, those with a face that is said to be made neutral by a partly filled plane, or with a warning of a field, did no better than predicting no change, and those with a gap of over 6 eV were about 1.2 eV off. The work and the dipole are unchecked. About a fifth of the library was added after this comparison: most of its magnets, ordered alloys and semimetals, every crystal of over 24 atoms, and those with Pr, Nd or a noble gas.", "properties": {"valence offset": {"bar": "missed, with a mean error in a change of 0.92 eV, against a bar of 0.35 and 1.76 for predicting no change", "least_change_taken_as_resolved": "0.95 eV"}, "conduction offset": {"bar": "missed, with a mean error in a change of 0.70 eV, against a bar of 0.35 and 1.42 for predicting no change", "least_change_taken_as_resolved": "0.95 eV"}}}, "known_limit": "Our DFT code often warns that a k-mesh, which is shifted off Γ, lacks the crystal's symmetry. For 107 bulk crystals with that warning, the HSE06 gaps were within 0.1 eV of VASP's. Its effect on the slabs is untested.", "warnings": ["ScAlN₂ is a small ordered cell, which stands for a crystal whose mixed atoms are usually disordered. Its gap and band edges may differ from a random one's by a few tenths of an eV.", "Nothing tests how far the two crystals would react in time, or whether this interface could be grown. Other faces, endings or oxygen contents can give very different values."], "caution": "Some of these results are doubtful; see the notes after them.", "substrate": {"formula": "Ge", "space_group": "Fd-3m", "lattice_lengths_A": [5.658, 5.658, 5.658], "face": "(110)", "cells_in_the_ending": 1, "outer_planes_before_relaxing": "Ge₂, Ge₂ at 2.0 Å", "hse06_gap_eV": 0.67, "r2scan_rvv10_gap_without_spin_orbit_coupling_eV": 0.44, "spin_orbit_coupling_included": true, "bare_ionisation_energy_eV": 4.54, "bare_electron_affinity_eV": 3.87}, "film": {"formula": "ScAlN2", "space_group": "Pmc2_1", "lattice_lengths_A": [3.322, 5.916, 4.934], "face": "(110)", "cells_in_the_ending": 1, "outer_planes_before_relaxing": "ScAlN₂, ScAlN₂ at 1.0 Å, ScAlN₂ at 3.0 Å", "on_the_relaxed_bare_face": "each element's outermost atom lies at a depth of 0.0 Å for Sc, 0.1 Å for N and 0.4 Å for Al", "note": "The lattice lengths are the unstrained crystal's, and the bare levels the strained film's.", "hse06_gap_eV": 4.21, "r2scan_rvv10_gap_without_spin_orbit_coupling_eV": 3.37, "spin_orbit_coupling_included": false, "bare_ionisation_energy_eV": 5.2, "bare_electron_affinity_eV": 0.99}, "fit": "2 cells of ScAlN₂(110) on 3 of Ge(110), with [1-10] along [1-1-2], in 67.9 Å² and 184 atoms; the film is strained by +2.1% and −0.7% in the plane and −1.1% along its normal", "values": {"valence_offset_eV": -2.53, "conduction_offset_eV": 1.01, "work_of_separation_J_per_m2": 1.47, "shortest_distance_across_A": 1.95, "interface_dipole_eV": -1.86, "alignment": "straddling (type I), with the lower conduction edge in Ge and the higher valence edge in Ge"}, "standard_errors": {}, "definitions": {"valence_offset_eV": "The film's valence edge less the substrate's.", "conduction_offset_eV": "The film's conduction edge less the substrate's.", "work_of_separation_J_per_m2": "The energy to part the interface into two relaxed slabs, with the film still strained.", "shortest_distance_across_A": "The shortest distance between an atom of the substrate and one of the film.", "interface_dipole_eV": "How far joining raises the film's levels against the substrate's, from where a common vacuum level puts them."}, "search": ["the learned potential PET-MAD, with D3's dispersion, relaxed 32 placings, and has a work of separation of 1.48 J/m² for this one", "Ge ends, before relaxing and in one cell of its face, in Ge₂, Ge₂ at 2.0 Å", "ScAlN₂ ends, before relaxing and in one cell of its face, in ScAlN₂, ScAlN₂ at 1.0 Å, ScAlN₂ at 3.0 Å", "ScAlN₂'s indices are on its ordered cell's axes, and its (110) is the (10-10) face of its parent wurtzite", "the far face of Ge, away from the interface, is capped with hydrogen, which the count of atoms includes"], "other_endings": [], "bonding": "shortest distance across 1.95 Å (N–Ge, the film's atom first); contacts within 1.17 times their covalent radii and 0.7 Å of both atoms' shortest: N–Ge 4.4 per nm² at 1.95–2.05 Å, Al–Ge 1.5 per nm² at 2.51 Å, Sc–Ge 4.4 per nm² at 2.56–3.35 Å", "structure": {"cell_A": [[4.001, 5.658, 0.0], [-8.002, 5.658, 0.0], [0.0, 0.0, 56.0]], "symbols": "Ge Ge Ge Ge Ge Ge Ge Ge Ge Ge Ge Ge Ge Ge Ge Ge Ge Ge Ge Ge Ge Ge H H Ge Ge Ge Ge Ge Ge Ge Ge Ge Ge Ge Ge Ge Ge Ge Ge Ge Ge Ge Ge Ge Ge H H Ge Ge Ge Ge Ge Ge Ge Ge Ge Ge Ge Ge Ge Ge Ge Ge Ge Ge Ge Ge Ge Ge H H N Sc Al N N Al Sc N N Sc Al N N Al Sc N N Sc Al N N Al Sc N N Sc Al N N Al Sc N N Sc Al N N Al Sc N N Sc Al N N Al Sc N N Sc Al N N Al Sc N N Sc Al N N Al Sc N N Sc Al N N Al Sc N N Sc Al N N Al Sc N N Sc Al N N Al Sc N N Sc Al N N Al Sc N N Sc Al N N Al Sc N N Sc Al N N Al Sc N", "substrate_atoms": 72, "positions_from_the_learned_potential_A": [[-2.0, 9.89, 8.5], [-4.0, 8.51, 8.5], [-4.0, 7.08, 10.47], [-2.0, 5.66, 10.47], [-6.0, 4.25, 12.48], [-4.0, 8.49, 12.48], [-4.0, 7.07, 14.48], [-6.0, 5.66, 14.48], [-6.0, 4.24, 16.48], [-4.0, 8.49, 16.48], [-4.0, 7.07, 18.48], [-2.0, 5.66, 18.48], [-6.0, 4.24, 20.48], [-4.0, 8.49, 20.48], [-4.0, 7.07, 22.48], [-6.0, 5.66, 22.48], [-6.04, 4.32, 24.59], [-4.0, 8.5, 24.45], [-4.11, 7.09, 26.44], [-2.09, 5.66, 26.31], [-1.98, 9.09, 28.79], [-4.3, 8.31, 28.58], [-6.0, 5.14, 7.26], [-3.99, 7.6, 7.26], [2.0, 4.23, 8.5], [0.0, 2.85, 8.5], [0.0, 1.42, 10.47], [-6.0, 5.66, 10.47], [2.0, 4.25, 12.48], [0.0, 2.83, 12.48], [0.0, 1.41, 14.48], [2.0, 5.66, 14.48], [2.0, 4.24, 16.48], [0.0, 2.83, 16.48], [0.0, 1.41, 18.48], [-6.0, 5.66, 18.48], [2.0, 4.24, 20.48], [0.0, 2.83, 20.48], [0.0, 1.41, 22.48], [2.0, 5.66, 22.48], [2.04, 4.27, 24.51], [0.04, 2.81, 24.56], [0.13, 1.49, 26.7], [-5.97, 5.52, 26.83], [1.98, 4.61, 28.59], [-0.08, 3.12, 28.68], [2.0, 5.14, 7.26], [0.01, 1.94, 7.26], [-2.0, 4.23, 8.5], [-4.0, 2.85, 8.5], [0.0, 7.08, 10.47], [2.0, 5.66, 10.47], [-2.0, 4.25, 12.48], [-4.0, 2.83, 12.48], [-0.0, 7.07, 14.48], [-2.0, 5.66, 14.48], [-2.0, 4.24, 16.48], [-4.0, 2.83, 16.48], [-0.0, 7.07, 18.48], [2.0, 5.66, 18.48], [-2.0, 4.24, 20.48], [-4.0, 2.83, 20.48], [-0.0, 7.07, 22.48], [-2.0, 5.66, 22.48], [-2.01, 4.19, 24.41], [-4.06, 2.87, 24.4], [-0.04, 6.97, 26.23], [2.08, 5.8, 26.45], [-2.21, 4.24, 28.21], [0.17, 8.01, 28.32], [-2.0, 5.14, 7.26], [0.01, 7.6, 7.26], [-2.71, 3.13, 48.58], [-1.12, 1.94, 48.74], [0.71, 4.79, 48.32], [-0.78, 5.71, 48.68], [0.36, 3.06, 47.86], [-6.12, 7.58, 47.82], [-0.14, 7.46, 47.84], [2.08, 5.89, 47.74], [-1.82, 4.58, 45.86], [-0.1, 3.27, 45.83], [1.77, 6.12, 45.82], [0.17, 7.1, 45.81], [1.32, 4.49, 45.01], [-5.18, 8.98, 44.93], [-3.16, 3.18, 44.94], [-0.97, 1.57, 44.89], [-0.87, 5.97, 43.03], [0.88, 4.68, 43.01], [-1.26, 1.82, 43.0], [-2.86, 2.82, 42.94], [2.3, 5.88, 42.13], [-4.22, 10.36, 42.07], [-2.2, 4.56, 42.06], [0.01, 2.95, 42.04], [0.09, 7.32, 40.16], [1.84, 6.03, 40.14], [-0.3, 3.18, 40.13], [-1.9, 4.18, 40.08], [-0.74, 1.58, 39.27], [-7.26, 6.06, 39.21], [-1.24, 5.92, 39.2], [0.96, 4.31, 39.18], [-2.95, 3.02, 37.3], [-1.2, 1.73, 37.28], [0.66, 4.53, 37.27], [-0.94, 5.53, 37.21], [0.22, 2.94, 36.4], [-6.3, 7.42, 36.34], [-0.28, 7.28, 36.33], [1.92, 5.66, 36.31], [-1.96, 4.39, 34.42], [-0.23, 3.1, 34.41], [1.64, 5.89, 34.39], [0.07, 6.91, 34.35], [1.16, 4.31, 33.47], [-5.36, 8.8, 33.55], [-3.26, 2.98, 33.49], [-1.1, 1.35, 33.37], [-0.97, 5.82, 31.57], [0.72, 4.44, 31.46], [-1.33, 1.57, 31.4], [-2.86, 2.65, 31.47], [2.2, 5.55, 30.39], [-4.37, 10.12, 30.86], [-2.53, 4.59, 30.75], [0.06, 2.57, 30.52], [-6.71, 5.95, 48.58], [-5.12, 4.76, 48.74], [-3.29, 7.62, 48.32], [-4.78, 8.53, 48.68], [-3.64, 5.89, 47.86], [-2.12, 4.75, 47.82], [-4.14, 10.29, 47.84], [-1.92, 8.72, 47.74], [-5.82, 7.41, 45.86], [-4.1, 6.09, 45.83], [-2.23, 8.95, 45.82], [-3.83, 9.93, 45.81], [-2.68, 7.32, 45.01], [-1.18, 6.15, 44.93], [-7.17, 6.01, 44.94], [-4.97, 4.4, 44.89], [-4.87, 8.8, 43.03], [-3.12, 7.5, 43.01], [-5.26, 4.65, 43.0], [-6.86, 5.65, 42.94], [-1.7, 8.71, 42.13], [-0.22, 7.54, 42.07], [-6.2, 7.39, 42.06], [-4.0, 5.78, 42.04], [-3.91, 10.15, 40.16], [-2.16, 8.86, 40.14], [-4.3, 6.01, 40.13], [-5.9, 7.01, 40.08], [-4.74, 4.41, 39.27], [-3.26, 3.23, 39.21], [-5.24, 8.75, 39.2], [-3.04, 7.14, 39.18], [-6.95, 5.85, 37.3], [-5.2, 4.56, 37.28], [-3.34, 7.36, 37.27], [-4.94, 8.36, 37.21], [-3.78, 5.77, 36.4], [-2.3, 4.59, 36.34], [-4.28, 10.11, 36.33], [-2.08, 8.49, 36.31], [-5.98, 7.23, 34.44], [-4.21, 5.94, 34.4], [-2.38, 8.74, 34.46], [-3.98, 9.76, 34.35], [-2.76, 7.16, 33.57], [-1.3, 5.98, 33.51], [-7.32, 5.86, 33.5], [-5.1, 4.17, 33.55], [-5.0, 8.59, 31.69], [-3.18, 7.42, 31.6], [-5.41, 4.51, 31.73], [-7.01, 5.48, 31.48], [-1.72, 8.67, 30.68], [-0.3, 7.41, 30.73], [-5.98, 7.09, 30.55], [-4.2, 5.73, 31.04]], "relaxed_positions_A": [[-2.0, 9.89, 8.5], [-4.0, 8.51, 8.5], [-4.0, 7.08, 10.47], [-2.0, 5.66, 10.47], [-6.0, 4.25, 12.48], [-4.0, 8.49, 12.48], [-4.0, 7.07, 14.48], [-6.0, 5.66, 14.48], [-6.0, 4.24, 16.48], [-4.0, 8.49, 16.48], [-4.0, 7.07, 18.48], [-2.0, 5.66, 18.48], [-6.0, 4.24, 20.48], [-4.0, 8.49, 20.48], [-4.0, 7.07, 22.48], [-6.0, 5.66, 22.48], [-6.04, 4.3, 24.59], [-4.01, 8.48, 24.46], [-4.08, 7.06, 26.43], [-2.05, 5.66, 26.29], [-2.0, 9.11, 28.72], [-4.34, 8.32, 28.55], [-6.0, 5.14, 7.26], [-3.99, 7.6, 7.26], [2.0, 4.23, 8.5], [0.0, 2.85, 8.5], [0.0, 1.42, 10.47], [-6.0, 5.66, 10.47], [2.0, 4.25, 12.48], [0.0, 2.83, 12.48], [0.0, 1.41, 14.48], [2.0, 5.66, 14.48], [2.0, 4.24, 16.48], [0.0, 2.83, 16.48], [0.0, 1.41, 18.48], [-6.0, 5.66, 18.48], [2.0, 4.24, 20.48], [0.0, 2.83, 20.48], [0.0, 1.41, 22.48], [2.0, 5.66, 22.48], [2.05, 4.26, 24.5], [0.05, 2.82, 24.56], [0.15, 1.5, 26.69], [-5.99, 5.52, 26.81], [1.97, 4.63, 28.56], [-0.09, 3.13, 28.68], [2.0, 5.14, 7.26], [0.01, 1.94, 7.26], [-2.0, 4.23, 8.5], [-4.0, 2.85, 8.5], [0.0, 7.08, 10.47], [2.0, 5.66, 10.47], [-2.0, 4.25, 12.48], [-4.0, 2.83, 12.48], [0.0, 7.07, 14.48], [-2.0, 5.66, 14.48], [-2.0, 4.24, 16.48], [-4.0, 2.83, 16.48], [0.0, 7.07, 18.48], [2.0, 5.66, 18.48], [-2.0, 4.24, 20.48], [-4.0, 2.83, 20.48], [0.0, 7.07, 22.48], [-2.0, 5.66, 22.48], [-2.01, 4.19, 24.4], [-4.05, 2.88, 24.39], [-0.01, 6.97, 26.19], [2.1, 5.82, 26.42], [-2.22, 4.28, 28.22], [0.15, 8.03, 28.28], [-2.0, 5.14, 7.26], [0.01, 7.6, 7.26], [-2.72, 3.12, 48.55], [-1.13, 1.93, 48.71], [0.7, 4.78, 48.29], [-0.78, 5.7, 48.65], [0.35, 3.05, 47.82], [-6.13, 7.57, 47.79], [-0.15, 7.45, 47.81], [2.08, 5.88, 47.71], [-1.82, 4.57, 45.82], [-0.11, 3.26, 45.79], [1.76, 6.11, 45.79], [0.16, 7.09, 45.78], [1.32, 4.49, 44.97], [-5.19, 8.97, 44.9], [-3.17, 3.17, 44.91], [-0.97, 1.56, 44.86], [-0.88, 5.96, 43.0], [0.87, 4.67, 42.98], [-1.26, 1.81, 42.97], [-2.86, 2.81, 42.91], [2.29, 5.87, 42.1], [-4.23, 10.36, 42.04], [-2.21, 4.56, 42.03], [-0.0, 2.94, 42.01], [0.08, 7.32, 40.13], [1.83, 6.02, 40.11], [-0.3, 3.17, 40.1], [-1.9, 4.17, 40.05], [-0.75, 1.57, 39.23], [-7.27, 6.05, 39.18], [-1.25, 5.91, 39.17], [0.96, 4.3, 39.15], [-2.96, 3.01, 37.27], [-1.21, 1.72, 37.25], [0.65, 4.52, 37.24], [-0.95, 5.52, 37.18], [0.21, 2.93, 36.37], [-6.31, 7.41, 36.31], [-0.29, 7.27, 36.3], [1.92, 5.66, 36.28], [-1.96, 4.38, 34.39], [-0.24, 3.09, 34.36], [1.63, 5.88, 34.36], [0.06, 6.9, 34.33], [1.15, 4.31, 33.44], [-5.37, 8.79, 33.51], [-3.27, 2.96, 33.45], [-1.1, 1.34, 33.36], [-0.97, 5.82, 31.54], [0.74, 4.42, 31.4], [-1.34, 1.55, 31.36], [-2.88, 2.62, 31.47], [2.23, 5.54, 30.37], [-4.35, 10.1, 30.8], [-2.52, 4.57, 30.75], [0.05, 2.56, 30.54], [-6.72, 5.95, 48.55], [-5.13, 4.76, 48.71], [-3.3, 7.61, 48.29], [-4.78, 8.53, 48.65], [-3.65, 5.88, 47.82], [-2.13, 4.74, 47.79], [-4.15, 10.28, 47.81], [-1.92, 8.71, 47.71], [-5.82, 7.4, 45.82], [-4.11, 6.09, 45.79], [-2.24, 8.94, 45.79], [-3.84, 9.92, 45.78], [-2.69, 7.31, 44.97], [-1.19, 6.15, 44.9], [-7.17, 6.0, 44.91], [-4.97, 4.39, 44.86], [-4.88, 8.79, 43.0], [-3.13, 7.5, 42.98], [-5.26, 4.64, 42.97], [-6.86, 5.64, 42.91], [-1.71, 8.7, 42.1], [-0.23, 7.53, 42.04], [-6.21, 7.38, 42.03], [-4.0, 5.77, 42.01], [-3.92, 10.14, 40.13], [-2.17, 8.85, 40.11], [-4.31, 6.0, 40.1], [-5.91, 7.0, 40.05], [-4.75, 4.4, 39.23], [-3.27, 3.23, 39.18], [-5.25, 8.74, 39.17], [-3.04, 7.13, 39.15], [-6.96, 5.84, 37.27], [-5.21, 4.55, 37.25], [-3.35, 7.35, 37.24], [-4.95, 8.35, 37.18], [-3.79, 5.76, 36.37], [-2.31, 4.58, 36.31], [-4.29, 10.1, 36.3], [-2.09, 8.48, 36.28], [-5.98, 7.22, 34.42], [-4.2, 5.93, 34.35], [-2.39, 8.74, 34.42], [-4.0, 9.76, 34.33], [-2.76, 7.16, 33.54], [-1.3, 5.97, 33.46], [-7.32, 5.85, 33.46], [-5.11, 4.16, 33.54], [-5.0, 8.58, 31.67], [-3.18, 7.42, 31.56], [-5.42, 4.49, 31.7], [-7.01, 5.48, 31.46], [-1.73, 8.67, 30.63], [-0.31, 7.41, 30.66], [-5.98, 7.1, 30.52], [-4.19, 5.71, 31.08]], "largest_force_eV_per_A": 0.048}, "notes_on_the_results": {"warnings": ["Alone, the slab of Ge has states deep in its gap, as a face that isn't fully reconstructed does. Its bare levels, the dipole and the work may therefore be far from a real surface's, and so may the line-up where the crystals hardly bond."]}, "run_times": ["structure search with the learned potential PET-MAD and D3 (184 atoms): 445 s on 16 vCPUs (AMD EPYC).", "r²SCAN+rVV10 potentials and edges of a bulk crystal in our DFT code, 2 runs (2 to 8 atoms): 3 to 4 s each on 16 vCPUs (AMD EPYC).", "HSE06 band edges of a bulk crystal in our DFT code, 2 runs (2 to 8 atoms): 4 to 5 s each on 16 vCPUs (AMD EPYC).", "r²SCAN+rVV10 relaxation of a slab in our DFT code, 3 runs (72 to 184 atoms): 47 to 506 s each on 16 vCPUs (AMD EPYC).", "r²SCAN+rVV10 single point of a slab in our DFT code, 3 runs (72 to 184 atoms): 44 to 296 s each on 16 vCPUs (AMD EPYC, Intel Xeon)."]}